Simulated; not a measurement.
{"series": "Ru at the grain boundaries of Rh (fcc)", "what_changes": "the boundary", "about": "These values are gathered from the members' own records, and the series may have further members that aren't given here. A pair of members is compared in the methods that have both. The methods disagree on it if two put it in opposite orders, each by more than any stated margin, and it's otherwise too close to tell if one is within that margin. Signs are counted likewise. A percentage is null where the mean size is within the margin. Agreement between methods doesn't show that they're right.", "quantities": [{"quantity": "segregation energy, in eV: the guest's lowest form at the boundary less its lowest in the bulk, so negative where it's bound", "methods_and_checks": ["r²SCAN relaxations, from a learned potential's search, with the other methods as single points on those structures, scaled to their own lattices. They're at 0 K, with one guest in a small periodic cell. In our tests on 14 cases in metals, twice the area moved the lowest segregation energy by 0.04 eV on average (6% of the mean size, and at most 0.20 eV), and the change in the work of separation by 0.05 eV on average (5% of the mean size, and at most 0.39 eV). Harder searches on other potentials found a form over 0.05 eV lower, in the bulk or at the boundary, in none of 40 random cases, and on the faces in 1 of 40. This sort missed its lab check, of segregation energies in metals. Differences between guests' enthalpies in one metal were off by 0.43 eV, or 139% of their measured size. The median of three of our higher-energy boundaries stood for a polycrystal. Ours is the lowest site's energy at 0 K, while a measurement is made hot, and averages over many sites."], "members": [{"member": "Σ3 (111)[1-10] symmetric tilt boundary", "r²SCAN": -0.03, "PBEsol": -0.02, "RPBE": -0.02}, {"member": "Σ11 (113)[1-10] symmetric tilt boundary", "r²SCAN": -0.01, "PBEsol": -0.01, "RPBE": -0.01}, {"member": "Σ3 (112)[1-10] symmetric tilt boundary", "r²SCAN": -0.02, "PBEsol": -0.02, "RPBE": -0.02}, {"member": "Σ9 (221)[1-10] symmetric tilt boundary", "r²SCAN": -0.05, "PBEsol": -0.05, "RPBE": -0.05}, {"member": "Σ5 (001) twist boundary", "r²SCAN": -0.07, "PBEsol": -0.07, "RPBE": -0.07}, {"member": "Σ9 (114)[1-10] symmetric tilt boundary", "r²SCAN": -0.06, "PBEsol": -0.06, "RPBE": -0.04}, {"member": "Σ7 (321)[-111] symmetric tilt boundary", "r²SCAN": -0.05, "PBEsol": -0.03, "RPBE": -0.05}, {"member": "Σ5 (210)[001] symmetric tilt boundary", "r²SCAN": -0.07, "PBEsol": -0.05, "RPBE": -0.05}, {"member": "Σ5 (310)[001] symmetric tilt boundary", "r²SCAN": -0.09, "PBEsol": -0.09, "RPBE": -0.08}], "agreement": {"margin": 0.05, "all methods": {"on_each_member's_sign": {"agree": 2, "disagree": 0, "too_close_to_tell": 7}, "on_each_pair's_order": {"agree": 4, "disagree": 0, "too_close_to_tell": 32}}, "PBEsol against r²SCAN": {"on_each_member's_sign": {"agree": 3, "disagree": 0, "too_close_to_tell": 6}, "on_each_pair's_order": {"agree": 4, "disagree": 0, "too_close_to_tell": 32}, "mean_difference": 0.00556, "mean_absolute_difference_as_percent_of_the_mean_size": null, "mean_absolute_difference_in_changes_between_members_as_percent_of_their_mean_size": null}, "RPBE against r²SCAN": {"on_each_member's_sign": {"agree": 2, "disagree": 0, "too_close_to_tell": 7}, "on_each_pair's_order": {"agree": 4, "disagree": 0, "too_close_to_tell": 32}, "mean_difference": 0.00667, "mean_absolute_difference_as_percent_of_the_mean_size": null, "mean_absolute_difference_in_changes_between_members_as_percent_of_their_mean_size": null}}}, {"quantity": "change in the ideal work of separation, in eV for each guest, when the boundary is parted into two free faces, with the guest in its lowest form on or just under either face", "methods_and_checks": ["r²SCAN relaxations, from a learned potential's search, with the other methods as single points on those structures, scaled to their own lattices. They're at 0 K, with one guest in a small periodic cell. In our tests on 14 cases in metals, twice the area moved the lowest segregation energy by 0.04 eV on average (6% of the mean size, and at most 0.20 eV), and the change in the work of separation by 0.05 eV on average (5% of the mean size, and at most 0.39 eV). Harder searches on other potentials found a form over 0.05 eV lower, in the bulk or at the boundary, in none of 40 random cases, and on the faces in 1 of 40. This sort passed its lab check, of the sign of a guest's effect on cohesion in metals. Most of those measurements are loose, and the size of the change is unchecked."], "members": [{"member": "Σ3 (111)[1-10] symmetric tilt boundary", "note": "In r²SCAN, on the faces, the cell without the guest is magnetic, which may be an artefact.", "r²SCAN": -0.07, "PBEsol": -0.07, "RPBE": -0.07}, {"member": "Σ11 (113)[1-10] symmetric tilt boundary", "r²SCAN": 0.0, "PBEsol": 0.0, "RPBE": -0.01}, {"member": "Σ3 (112)[1-10] symmetric tilt boundary", "r²SCAN": -0.03, "PBEsol": -0.03, "RPBE": -0.03}, {"member": "Σ9 (221)[1-10] symmetric tilt boundary", "note": "In r²SCAN, on the faces, the cell without the guest is magnetic, which may be an artefact.", "r²SCAN": -0.05, "PBEsol": -0.05, "RPBE": -0.05}, {"member": "Σ5 (001) twist boundary", "r²SCAN": -0.05, "PBEsol": -0.04, "RPBE": -0.04}, {"member": "Σ9 (114)[1-10] symmetric tilt boundary", "note": "In r²SCAN, on the faces, the cell without the guest is magnetic, which may be an artefact. So its faces are metastable, and the value of a guest that disturbs them is unsure by up to about 0.5 eV.", "r²SCAN": -0.05, "PBEsol": -0.05, "RPBE": -0.06}, {"member": "Σ7 (321)[-111] symmetric tilt boundary", "note": "In r²SCAN, on the faces, the cell without the guest is magnetic, which may be an artefact.", "r²SCAN": -0.01, "PBEsol": -0.05, "RPBE": -0.04}, {"member": "Σ5 (210)[001] symmetric tilt boundary", "note": "In r²SCAN, on the faces, the cell without the guest is magnetic, which may be an artefact.", "r²SCAN": 0.02, "PBEsol": 0.0, "RPBE": 0.01}, {"member": "Σ5 (310)[001] symmetric tilt boundary", "r²SCAN": 0.0, "PBEsol": 0.0, "RPBE": 0.0}], "agreement": {"margin": 0.05, "all methods": {"on_each_member's_sign": {"agree": 1, "disagree": 0, "too_close_to_tell": 8}, "on_each_pair's_order": {"agree": 3, "disagree": 0, "too_close_to_tell": 33}}, "PBEsol against r²SCAN": {"on_each_member's_sign": {"agree": 1, "disagree": 0, "too_close_to_tell": 8}, "on_each_pair's_order": {"agree": 3, "disagree": 0, "too_close_to_tell": 33}, "mean_difference": -0.00556, "mean_absolute_difference_as_percent_of_the_mean_size": null, "mean_absolute_difference_in_changes_between_members_as_percent_of_their_mean_size": null}, "RPBE against r²SCAN": {"on_each_member's_sign": {"agree": 1, "disagree": 0, "too_close_to_tell": 8}, "on_each_pair's_order": {"agree": 5, "disagree": 0, "too_close_to_tell": 31}, "mean_difference": -0.00556, "mean_absolute_difference_as_percent_of_the_mean_size": null, "mean_absolute_difference_in_changes_between_members_as_percent_of_their_mean_size": null}}}]}